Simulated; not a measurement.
{"series": "Adsorption of MoO2Cl2 on H-ended (100) faces", "what_changes": "the semiconductor", "about": "These values are gathered from the members' own records, and the series may have further members that aren't given here. A pair of members is compared in the methods that have both. The methods disagree on it if two put it in opposite orders, each by more than any stated margin, and it's otherwise too close to tell if one is within that margin. Signs are counted likewise. A percentage is null where the mean size is within the margin. Agreement between methods doesn't show that they're right.", "quantities": [{"quantity": "adsorption energy, in eV", "methods_and_checks": ["Plane-wave PAW DFT, with one adsorbate in a periodic slab's cell. A learned potential proposed the poses, r²SCAN+rVV10 relaxed the best, and the other functionals took its lowest structure, which they relaxed again on metals and left as it was elsewhere, so another form may be lower in them. Each value is for the lowest structure found in which the adsorbate stays whole, counted from the clean slab and the free adsorbate, and is negative for binding. A member that reacted in every start, or in effect in its lowest structure, is missing. Reactions weren't searched for and no barrier was calculated, so a member with no remark on a lower product may be only metastable too. Members can also differ in their cell, as each one's coverage shows, and unlike surfaces in their slab's thickness and in how fully they're ended."], "members": [{"member": "diamond(100)-(2×1), with one H on each dimer atom", "note": "1.0 per nm²; no bond to the surface; its class is unchecked against measurements", "r²SCAN+rVV10": -0.38, "rev-vdW-DF2": -0.31, "RPBE-D3": -0.38, "HSE06-D3": -0.46, "ωB97M-V": -0.44}, {"member": "Si(100)-(2×1), with one H on each dimer atom", "note": "0.8 per nm²; no bond to the surface; the search also met a lower product of a reaction, at -1.39 eV in r²SCAN+rVV10; its class is unchecked against measurements", "r²SCAN+rVV10": -0.44, "rev-vdW-DF2": -0.39, "RPBE-D3": -0.44, "HSE06-D3": -0.65, "ωB97M-V": -0.51}, {"member": "Si₀.₅Ge₀.₅(100)-(2×1), with one H on each dimer atom", "note": "0.8 per nm²; no bond to the surface; the search also met a lower product of a reaction, at -1.14 eV in r²SCAN+rVV10; its class is unchecked against measurements", "r²SCAN+rVV10": -0.47, "rev-vdW-DF2": -0.39, "RPBE-D3": -0.47, "HSE06-D3": -0.67, "ωB97M-V": -0.52}, {"member": "Ge(100)-(2×1), with one H on each dimer atom", "note": "0.8 per nm²; no bond to the surface; the search also met a lower product of a reaction, at -0.50 eV in r²SCAN+rVV10; its class is unchecked against measurements", "r²SCAN+rVV10": -0.48, "rev-vdW-DF2": -0.39, "RPBE-D3": -0.5, "HSE06-D3": -0.68, "ωB97M-V": -0.52}, {"member": "GaAs(100)-(2×2), ending in As dimers with one H each", "note": "0.8 per nm²; Mo bonded to the surface's As at 2.69 Å; its class is unchecked against measurements", "r²SCAN+rVV10": -0.81, "rev-vdW-DF2": -0.66, "RPBE-D3": -0.74, "HSE06-D3": -1.13, "ωB97M-V": -0.88}, {"member": "InP(100)-(2×2), ending in P dimers with one H each", "note": "0.7 per nm²; Mo bonded to the surface's P at 2.57 Å; its class is unchecked against measurements", "r²SCAN+rVV10": -1.12, "rev-vdW-DF2": -0.99, "RPBE-D3": -1.08, "HSE06-D3": -1.43, "ωB97M-V": -1.21}], "agreement": {"margin": 0.05, "all methods": {"on_each_member's_sign": {"agree": 6, "disagree": 0}, "on_each_pair's_order": {"agree": 12, "disagree": 0, "too_close_to_tell": 3}}, "rev-vdW-DF2 against r²SCAN+rVV10": {"on_each_member's_sign": {"agree": 6, "disagree": 0}, "on_each_pair's_order": {"agree": 12, "disagree": 0, "too_close_to_tell": 3}, "mean_difference": 0.095, "mean_absolute_difference_as_percent_of_the_mean_size": 15.4, "mean_absolute_difference_in_changes_between_members_as_percent_of_their_mean_size": 14.3}, "RPBE-D3 against r²SCAN+rVV10": {"on_each_member's_sign": {"agree": 6, "disagree": 0}, "on_each_pair's_order": {"agree": 12, "disagree": 0, "too_close_to_tell": 3}, "mean_difference": 0.015, "mean_absolute_difference_as_percent_of_the_mean_size": 3.5, "mean_absolute_difference_in_changes_between_members_as_percent_of_their_mean_size": 11.8}, "HSE06-D3 against r²SCAN+rVV10": {"on_each_member's_sign": {"agree": 6, "disagree": 0}, "on_each_pair's_order": {"agree": 12, "disagree": 0, "too_close_to_tell": 3}, "mean_difference": -0.22, "mean_absolute_difference_as_percent_of_the_mean_size": 35.7, "mean_absolute_difference_in_changes_between_members_as_percent_of_their_mean_size": 32.0}, "ωB97M-V against r²SCAN+rVV10": {"on_each_member's_sign": {"agree": 6, "disagree": 0}, "on_each_pair's_order": {"agree": 12, "disagree": 0, "too_close_to_tell": 3}, "mean_difference": -0.0633, "mean_absolute_difference_as_percent_of_the_mean_size": 10.3, "mean_absolute_difference_in_changes_between_members_as_percent_of_their_mean_size": 6.6}}}]}